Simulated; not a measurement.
{"formula": "YMg4Ni2", "space_group": "P4_2/mnm", "property": "Bader charges", "method": {"name": "r²SCAN, with Bader's analysis of the density", "program": "our DFT code", "known_error": "In our tests on over 100 crystals, our DFT code's and VASP's mean charges of an element differed by 0.01 e in the median, and by about 0.3 e at most, in perchlorates, where our DFT code's match a calculation with all the electrons."}, "notes": ["A Bader charge is not an oxidation state: in a salt it's usually smaller, and in an alloy it also counts how the atoms share the space.", "Our own script averages the atoms' charges, and gives any maximum of the density on a bond between two like atoms of a non-metal or metalloid to those atoms.", "Electrons between the atoms, as in an electride, count as an atom's unless the density has a maximum there."], "values": {"mean_charges_e": {"Y": 1.56, "Mg": 1.35, "Ni": -3.48}, "mean_basin_volumes_Å3": {"Y": 18.8, "Mg": 7.8, "Ni": 41.9}}, "structure": {"cell": {"a": 7.82, "c": 4.376}, "sites": [["Y", "2a", 0, 0, 0], ["Mg", "8i", 0.1696, 0.5805, 0], ["Ni", "4f", 0.2546, 0.2546, 0]], "relaxed_in": "r²SCAN", "starting_structure": "a guess, made by putting other elements into a known structure and scaling its cell"}, "ground_state": {"method": "r²SCAN", "program": "our DFT code", "energy_above_hull_meV_per_atom": 90, "magnetic_order": "none"}, "run_times": {"this_property": ["Our DFT code, r²SCAN single point with Bader charges (14 atoms, 350 k-points): 41 s on 4 vCPUs (AMD EPYC)."]}}